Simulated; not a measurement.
{"film": "amorphous InGaZnO₄ (cooled at 3 K/ps)", "defect": "an oxygen vacancy", "series": "Oxygen vacancies in amorphous InGaZnO₄ (cooled at 3 K/ps), from site to site", "method": "Plane-wave PAW DFT in our DFT code, at the one k-point (¼, ¼, ¼) and at the film's own fixed lattice. r²SCAN found the structures, with the middle of a smooth cutoff at 330 eV in the searches and then at 540 eV. HSE06, DD-PBE0 and HISS are single points at those structures, at 510 eV. DD-PBE0 has 1/ε∞ = 0.275 of exact exchange, by the film's calculated ε∞, and HISS is a double range-separated hybrid. An even number of electrons was relaxed without spin, and then tested for a lower magnetic state in r²SCAN, but in the hybrids only at saddles with a narrow gap. \"HSE06, relaxed\" is no single point, but has each structure converged again in HSE06. At each charge DFT relaxed starting structures about the site, and for a full shell that stayed there a learned potential proposed more. The lowest form at the site was taken, which needn't be the lowest in the cell. Where hops were searched, it then settled, step by step, into any lower minimum that it reaches with its electrons kept, either over less than 0.2 eV or, if that minimum is no hop away, by a way no higher than its lowest hop. Values are for the settled form unless they say otherwise. A vacancy lies at that O site of the perfect film which is left over when all O are matched to those by the least movement, so it can move while trapped electrons stay on some of the same metals. An ionised one often settles at another site, and its main level then includes that move. Annealing, which wasn't done, would let an ionised one find lower sites and the glass close up further about it, and so raise its levels. A hop moves an O or H by over 1.5 Å to another site, or changes what an H is bonded to. It keeps any trapped electrons at every minimum and saddle on its way, and in r²SCAN has a barrier back of at least 0.15 eV. Its barrier is r²SCAN's highest saddle over the start, with no zero-point energy or correction for images. Where it has several, those within 0.1 eV of that one were tested too, and some lower ones, as where its prefactor is large. Its rate adds the waiting time over any of them that lengthens the wait by a quarter or more in some method. An untested one may still be the slowest. A rate is along that one way, and counts no time in any minimum but the start. A hop's end may fall further. A single hop may be undone, so these aren't the activation energies of diffusion. Climbing-image nudged elastic bands (NEBs) ran towards the likeliest neighbouring minima. A saddle was sought at each hump, and any that converged was relaxed down both sides, until saddles, or NEBs with no hump, joined the two ends, or a few rounds had run. The lowest hops found are given, with each sort of end in turn. Rates are from harmonic transition-state theory with quantum modes and no thermal expansion, times Skodje and Truhlar's tunnelling factor for a parabolic barrier. A prefactor is one saddle's rate divided by exp(−barrier/kT), so it includes the zero-point energy, which the barrier leaves out. Every method's rate has r²SCAN's prefactor, in which any other mode within 15 cm⁻¹ of zero counts as 15. The modes are the whole cell's, at the lower cutoff. Structures and charges are r²SCAN's. In, Ga and Zn count as bonded to O within 2.65, 2.35 and 2.5 Å, and to H within 2.45, 2.2 and 2.25. A bond to O is broken or made if it passes that by 0.15 Å on both sides. Coordinates are in Å from the O, the vacant site, the H or the middle of two H.", "film's_making": "The film is modelled by 8 cubic, periodic and stoichiometric cells of 168 atoms, with no surface and no hydrogen of their own. A learned potential cooled each from a melt, at 3 K/ps from 1,900 to 700 K, at no pressure. r²SCAN relaxed the cells to zero pressure, though a cube keeps a shear stress of about 1 GPa, and aged them: it put a vacancy (neutral, and +2) or a proton at each O, or a hydride beside each metal atom, relaxed, undid that and relaxed again, and kept any form that was over 0.04 eV lower with no O–O or metal–metal bond. A wider search can still find lower ones. A sputtered or ALD film isn't made so, and its structure may differ.", "known_errors": "At 34 sites r²SCAN's search was repeated with twice the effort and another seed. Of their 50 lowest barriers, 37 stayed within 0.05 eV. The rest moved by a median of 24%, and three several-fold, mostly as the defect began in another form. At the full cutoff and with opposite finite differences, 12 hops' r²SCAN prefactors moved by 0.08 of a decade (root mean square; 20%), but the harmonic approximation itself wasn't tested. Converged again in cells eight times as large, in r²SCAN at the lower cutoff, 61 barriers moved by 0.10 eV (root mean square; 12% of their mean), and most where the defect rearranges the film widely. Nine more had saddles whose filled level lay over r²SCAN's conduction edge or within 0.3 eV of it, and at least four of those ionised. Even with their electrons kept at the defect, the nine fell by 25% on average (17% in HSE06 at those structures), and two by over 75%. At the same structures, 31 r²SCAN barriers differed in VASP by 0.05 eV (root mean square; 6%). Against the RPA at the same structures, 36 barriers of defects with H were on average 12% lower in r²SCAN, and 7 to 8% in HSE06 and DD-PBE0, while HISS's scattered by 12%. For 24 of bare vacancies, the root mean square difference was 5% in HSE06 and DD-PBE0, 10% in r²SCAN and 14% in HISS. ", "lab_check": "We found no measured barrier or rate that is known to be this defect's, so these values are unchecked. Models of films' anneals and transistors' drift that were built on like calculations have missed their tests against measurements.", "cell": {"atoms": "In24 Ga24 Zn24 O96", "side_Å": 12.9, "film's_density_g/cm³": 5.88}, "site": "cell 7, site 114 (In3Zn), an O that was chosen at random, apart from its cell's others", "charges": [{"charge": "+2", "start": {"vacant_O_site_in_the_perfect_film": {"its_metals_(and_how_many_O_each_has)": "Zn at 1.98 Å (4 O), In at 2.15 Å (7 O), In at 2.17 Å (6 O), In at 2.19 Å (5 O)", "Bader_charge_e": -1.29, "electron's_potential_energy_over_the_mean_at_O_eV": 0.35}}, "search": "13 relaxations at neighbouring places, 16 NEBs and 21 saddles", "hops": [{"hop": "the vacancy moves", "saddles_on_the_way": 1, "film's_change": {"furthest_move": "O by 2.08 Å", "move_over_0.5_Å": "2 O, 1 Zn and 1 Ga", "bonds_broken": "1 In–O, 1 Ga–O and 1 Zn–O", "bonds_made": "2 In–O, 1 Ga–O and 1 Zn–O"}, "saddle": {"its_unstable_mode_moves_most": "O", "moving_O's_metals": "In at 2.00 Å (5 O), In at 2.01 Å (5 O)", "atoms_within_3.5_Å_of_the_moving_O_xyz": "O 0.00 0.00 0.00; In 0.84 -0.05 1.81; In 0.45 1.06 -1.64; O -2.15 -1.69 -0.68; Zn -1.75 -1.93 1.15; O 0.07 -2.22 1.85; In -2.68 0.11 -1.54; O 2.31 1.50 1.61; O 1.96 -0.22 -2.54; O -1.18 0.61 -2.95; O -1.45 2.68 -1.21; O -3.14 1.05 0.26; Zn 0.73 -3.28 0.30; O -0.20 0.64 3.41", "imaginary_wavenumber_cm⁻¹": 54}, "end": {"metals_about_the_emptied_site": "In2Ga"}, "end_over_the_start_eV": {"r²SCAN": -0.01, "HSE06": -0.03, "DD-PBE0": -0.04, "HISS": -0.08, "HSE06, relaxed": 0.0}, "barrier_eV": {"r²SCAN": 0.64, "HSE06": 0.62, "DD-PBE0": 0.62, "HISS": 0.63, "HSE06, relaxed": 0.62}, "barrier's_range_across_methods": {"eV": 0.03, "percent_of_their_mean": 4}, "zero-point_change_eV": -0.02, "rates": {"100 °C": {"prefactor_THz": 20.0, "log10_of_the_rate_per_second": {"r²SCAN": 4.6, "HSE06": 4.9, "DD-PBE0": 4.9, "HISS": 4.8, "HSE06, relaxed": 4.9}, "range_in_decades": 0.3}, "250 °C": {"prefactor_THz": 20.0, "log10_of_the_rate_per_second": {"r²SCAN": 7.1, "HSE06": 7.3, "DD-PBE0": 7.3, "HISS": 7.2, "HSE06, relaxed": 7.3}, "range_in_decades": 0.2}, "400 °C": {"prefactor_THz": 20.0, "log10_of_the_rate_per_second": {"r²SCAN": 8.5, "HSE06": 8.6, "DD-PBE0": 8.7, "HISS": 8.6, "HSE06, relaxed": 8.7}, "range_in_decades": 0.2}}}, {"hop": "the vacancy moves", "saddles_on_the_way": 1, "film's_change": {"furthest_move": "O by 2.54 Å", "move_over_0.5_Å": "3 O and 1 Zn", "bonds_broken": "1 In–O, 3 Ga–O and 2 Zn–O", "bonds_made": "2 In–O, 1 Ga–O and 1 Zn–O"}, "saddle": {"its_unstable_mode_moves_most": "O", "moving_O's_metals": "Zn at 1.91 Å (3 O), In at 2.09 Å (6 O), Ga at 2.28 Å (5 O), In at 2.28 Å (6 O)", "atoms_within_3.5_Å_of_the_moving_O_xyz": "O 0.00 0.00 0.00; Zn -1.31 -1.39 -0.04; In 1.27 0.51 -1.58; Ga 1.48 -0.86 1.50; In -1.06 1.47 1.39; O 0.85 0.68 2.40; O 2.60 0.19 0.44; O -2.10 -0.50 1.64; O 0.17 -2.05 2.00; Ga 1.89 1.96 1.06; O 1.07 -1.46 -2.48; O -0.06 1.55 -2.84; O 2.01 2.43 -0.80; O -2.24 2.48 -0.02; O 0.37 3.09 1.26; O -2.13 -2.23 -1.50", "imaginary_wavenumber_cm⁻¹": 72}, "end": {"metals_about_the_emptied_site": "In2GaZn"}, "end_over_the_start_eV": {"r²SCAN": -0.49, "HSE06": -0.54, "DD-PBE0": -0.57, "HISS": -0.77, "HSE06, relaxed": -0.51}, "barrier_eV": {"r²SCAN": 0.8, "HSE06": 0.83, "DD-PBE0": 0.83, "HISS": 0.83, "HSE06, relaxed": 0.85}, "barrier's_range_across_methods": {"eV": 0.05, "percent_of_their_mean": 6}, "zero-point_change_eV": -0.02, "rates": {"100 °C": {"prefactor_THz": 14.0, "log10_of_the_rate_per_second": {"r²SCAN": 2.3, "HSE06": 2.0, "DD-PBE0": 2.0, "HISS": 1.9, "HSE06, relaxed": 1.7}, "range_in_decades": 0.7}, "250 °C": {"prefactor_THz": 14.0, "log10_of_the_rate_per_second": {"r²SCAN": 5.4, "HSE06": 5.2, "DD-PBE0": 5.2, "HISS": 5.1, "HSE06, relaxed": 5.0}, "range_in_decades": 0.5}, "400 °C": {"prefactor_THz": 15.0, "log10_of_the_rate_per_second": {"r²SCAN": 7.2, "HSE06": 7.0, "DD-PBE0": 7.0, "HISS": 6.9, "HSE06, relaxed": 6.8}, "range_in_decades": 0.4}}}, {"hop": "the vacancy moves", "saddles_on_the_way": 1, "film's_change": {"furthest_move": "O by 1.89 Å", "move_over_0.5_Å": "3 O, 1 Ga and 1 Zn", "bonds_broken": "2 Ga–O and 1 Zn–O", "bonds_made": "1 Ga–O and 1 Zn–O"}, "saddle": {"its_unstable_mode_moves_most": "Ga", "moving_O's_metals": "In at 2.02 Å (5 O), In at 2.05 Å (5 O)", "atoms_within_3.5_Å_of_the_moving_O_xyz": "O 0.00 0.00 0.00; In 1.58 -0.93 0.86; In -1.30 1.40 0.75; Ga 0.65 -0.08 -2.91; O 2.25 1.01 1.79; O -2.86 0.92 -0.67; O -0.86 0.82 -2.86; Zn -2.38 -0.32 -2.07; O 1.65 -2.73 -0.32; Zn 1.71 2.73 0.44; O -0.16 3.17 0.74", "imaginary_wavenumber_cm⁻¹": 104}, "end": {"metals_about_the_emptied_site": "In2Ga"}, "end_over_the_start_eV": {"r²SCAN": -0.22, "HSE06": -0.2, "DD-PBE0": -0.2, "HISS": -0.23}, "barrier_eV": {"r²SCAN": 0.83, "HSE06": 0.89, "DD-PBE0": 0.91, "HISS": 1.0, "HSE06, relaxed": 0.92}, "barrier's_range_across_methods": {"eV": 0.17, "percent_of_their_mean": 18}, "zero-point_change_eV": -0.03, "rates": {"100 °C": {"prefactor_THz": 15.0, "log10_of_the_rate_per_second": {"r²SCAN": 1.9, "HSE06": 1.1, "DD-PBE0": 0.9, "HISS": -0.3, "HSE06, relaxed": 0.8}, "range_in_decades": 2.3}, "250 °C": {"prefactor_THz": 14.0, "log10_of_the_rate_per_second": {"r²SCAN": 5.1, "HSE06": 4.6, "DD-PBE0": 4.4, "HISS": 3.5, "HSE06, relaxed": 4.3}, "range_in_decades": 1.6}, "400 °C": {"prefactor_THz": 14.0, "log10_of_the_rate_per_second": {"r²SCAN": 6.9, "HSE06": 6.5, "DD-PBE0": 6.3, "HISS": 5.6, "HSE06, relaxed": 6.3}, "range_in_decades": 1.3}}, "notes": ["At the end, relaxing in HSE06 led to another structure, with a move of 0.7 Å, so that has no value."]}]}, {"charge": "0", "start": {"vacant_O_site_in_the_perfect_film": {"its_metals_(and_how_many_O_each_has)": "Zn at 1.98 Å (4 O), In at 2.15 Å (7 O), In at 2.17 Å (6 O), In at 2.19 Å (5 O)", "Bader_charge_e": -1.29, "electron's_potential_energy_over_the_mean_at_O_eV": 0.35}, "trapped_electrons": {"of_the_highest_filled_level": "In with 4 O has 22% (and gains 0.69 e), In with 5 O has 11% (and gains 0.28 e)", "closest_of_those_metals": "In–In at 3.26 Å, against 4.03 in the perfect film"}}, "search": "14 relaxations at neighbouring places, 12 NEBs and 14 saddles", "ionising": "It can give electrons to the conduction band. In r²SCAN the lowest such way found has its top 0.04 eV over the start. That is only an upper bound, and has no rate, since the band lies well over its true edge at this k-point.", "hops": "None with a converged saddle and its electrons trapped all the way was found within about 3.5 eV, which doesn't show that there is none."}], "note_on_the_runs": "A run of rough relaxations has up to four, with the time of all and the steps of the longest.", "run_times": ["rough r²SCAN relaxations of a search, in our DFT code, 8 runs (167 atoms): 116 to 518 s each on 8 vCPUs (AMD EPYC, Intel Xeon).", "rough r²SCAN bands, with their saddles and descents, in our DFT code, 28 runs (167 atoms): 299 to 2,845 s each on 8 vCPUs (AMD EPYC, Intel Xeon).", "r²SCAN saddle search and single point, in our DFT code, 4 runs (167 atoms): 229 to 495 s each on 8 vCPUs (AMD EPYC).", "single points in HSE06, DD-PBE0, HISS, with the search for lower states, in our DFT code, 6 runs (167 atoms): 37 to 82 s each on one H200.", "HSE06 saddle search and single point, in our DFT code, 3 runs (167 atoms): 28 to 59 s each on one H200.", "r²SCAN relaxation and single point, in our DFT code, 3 runs (167 atoms): 195 to 241 s each on 8 vCPUs (AMD EPYC).", "HSE06 relaxation and single point, in our DFT code, 3 runs (167 atoms): 20 to 31 s each on one H200.", "the whole cell's rough r²SCAN force constants, by finite differences, in our DFT code, 4 runs (167 atoms): 171 to 392 s each on one H200."]}